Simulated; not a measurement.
{"material": "Fm-3m CaO(100) on P4/nmm PbBrF(001)", "family": "junctions of semiconductors and insulators", "design": {"substrate": "PbBrF", "film": "CaO", "fit": 1}, "method": "One abrupt interface between two stoichiometric slabs in vacuum, at 0 K, with the film strained to the substrate. Indices are on the axes of each space group's standard setting. Each crystal was relaxed beforehand in r²SCAN+rVV10 in VASP. The learned potential PET-MAD ranked its faces and endings, and with D3 chose the arrangement, and but for magnetic metals and some other magnets set the film's thinning and inner displacements and each slab's far face, which DFT holds as they are. r²SCAN+rVV10 in our DFT code (PAW, 480 eV, dipole correction) relaxed up to 6 Å on each side of the interface, and the same atoms of each slab alone, for up to three pairs of endings. The values are those of the pair with the highest work of separation less the cost of its two cuts, which is the potential's less what the bare slabs gain in DFT. Band edges are those of the unstrained bulk crystals in HSE06, plus any spin–orbit shift, lined up by the atoms' potentials in each slab's middle, and followed to the interface along any field there. The spin–orbit shifts of PbBrF are HSE06's own, on that build. They're how far the whole zone's edges move, against the mean potential, when the coupling is turned on.", "check_against_measurements": {"summary": "The valence offsets were compared with published measurements on 103 pairs, whatever face was measured, and the conduction offsets on 40, many of them derived from measured gaps. They were 0.91 and 0.93 eV off (root mean square). Half of the valence offsets were within 0.38 eV, but 19 missed by over 1 eV, and the worst by 3.9 eV. Sorted afterwards, those with a face that is said to be made neutral by a partly filled plane, or with a warning of a field, did no better than predicting no change, and those with a gap of over 6 eV were about 1.2 eV off. The work and the dipole are unchecked. About a fifth of the library was added after this comparison: most of its magnets, ordered alloys and semimetals, every crystal of over 24 atoms, and those with Pr, Nd or a noble gas.", "properties": {"valence offset": {"bar": "missed, with a mean error in a change of 0.92 eV, against a bar of 0.35 and 1.76 for predicting no change", "least_change_taken_as_resolved": "0.95 eV"}, "conduction offset": {"bar": "missed, with a mean error in a change of 0.70 eV, against a bar of 0.35 and 1.42 for predicting no change", "least_change_taken_as_resolved": "0.95 eV"}}}, "known_limit": "Our DFT code often warns that a k-mesh, which is shifted off Γ, lacks the crystal's symmetry. For 107 bulk crystals with that warning, the HSE06 gaps were within 0.1 eV of VASP's. Its effect on the slabs is untested.", "warnings": ["Nothing tests how far the two crystals would react in time, or whether this interface could be grown. Other faces, endings or oxygen contents can give very different values."], "caution": "Some of these results are doubtful; see the notes after them.", "substrate": {"formula": "PbBrF", "space_group": "P4/nmm", "lattice_lengths_A": [4.174, 4.174, 7.55], "face": "(001)", "cells_in_the_ending": 1, "outer_planes_before_relaxing": "Br, Pb at 1.2 Å, F₂ at 2.6 Å", "on_the_relaxed_bare_face": "each element's outermost atom lies at a depth of 0.0 Å for Br, 1.3 Å for Pb and 2.7 Å for F", "hse06_gap_eV": 3.18, "r2scan_rvv10_gap_without_spin_orbit_coupling_eV": 2.93, "spin_orbit_coupling_included": true, "bare_ionisation_energy_eV": 7.61, "bare_electron_affinity_eV": 4.42}, "film": {"formula": "CaO", "space_group": "Fm-3m", "lattice_lengths_A": [4.793, 4.793, 4.793], "face": "(100)", "cells_in_the_ending": 1, "outer_planes_before_relaxing": "CaO, CaO at 2.4 Å", "on_the_relaxed_bare_face": "each element's outermost atom lies at a depth of 0.0 Å for Ca and 0.0 Å for O", "note": "The lattice lengths are the unstrained crystal's, and the bare levels the strained film's.", "hse06_gap_eV": 5.31, "r2scan_rvv10_gap_without_spin_orbit_coupling_eV": 4.16, "spin_orbit_coupling_included": false, "bare_ionisation_energy_eV": 4.96, "bare_electron_affinity_eV": -0.35}, "fit": "8 cells of CaO(100) on 5 of PbBrF(001), with [010] along [120], in 87.1 Å² and 218 atoms; the film is strained by −2.6% and −2.6% in the plane and +1.6% along its normal", "values": {"valence_offset_eV": 2.41, "conduction_offset_eV": 4.54, "work_of_separation_J_per_m2": 0.27, "shortest_distance_across_A": 3.23, "interface_dipole_eV": -0.23, "alignment": "staggered (type II), with the lower conduction edge in PbBrF and the higher valence edge in CaO"}, "standard_errors": {}, "definitions": {"valence_offset_eV": "The film's valence edge less the substrate's.", "conduction_offset_eV": "The film's conduction edge less the substrate's.", "work_of_separation_J_per_m2": "The energy to part the interface into two relaxed slabs, with the film still strained.", "shortest_distance_across_A": "The shortest distance between an atom of the substrate and one of the film.", "interface_dipole_eV": "How far joining raises the film's levels against the substrate's, from where a common vacuum level puts them."}, "search": ["the learned potential PET-MAD, with D3's dispersion, relaxed 32 placings, and has a work of separation of 0.46 J/m² for this one", "PbBrF ends, before relaxing and in one cell of its face, in Br, Pb at 1.2 Å, F₂ at 2.6 Å", "CaO ends, before relaxing and in one cell of its face, in CaO, CaO at 2.4 Å"], "other_endings": [], "bonding": "shortest distance across 3.23 Å (Ca–Br, the film's atom first); contacts within 1.17 times their covalent radii and 0.7 Å of both atoms' shortest: Ca–Br 1.1 per nm² at 3.23 Å", "structure": {"cell_A": [[4.174, 8.348, 0.0], [-8.348, 4.174, 0.0], [0.0, 0.0, 56.0]], "symbols": "Br Pb F F Pb Br Br Pb F F Pb Br Br Pb F F Pb Br Br Pb F F Pb Br Br Pb F F Pb Br Br Pb F F Pb Br Br Pb F F Pb Br Br Pb F F Pb Br Br Pb F F Pb Br Br Pb F F Pb Br Br Pb F F Pb Br Br Pb F F Pb Br Br Pb F F Pb Br Br Pb F F Pb Br Br Pb F F Pb Br Ca O Ca O Ca O Ca O Ca O Ca O Ca O Ca O Ca O Ca O Ca O Ca O Ca O Ca O Ca O Ca O Ca O Ca O Ca O Ca O Ca O Ca O Ca O Ca O Ca O Ca O Ca O Ca O Ca O Ca O Ca O Ca O Ca O Ca O Ca O Ca O Ca O Ca O Ca O Ca O Ca O Ca O Ca O Ca O Ca O Ca O Ca O Ca O Ca O Ca O Ca O Ca O Ca O Ca O Ca O Ca O Ca O Ca O Ca O Ca O Ca O Ca O Ca O Ca O", "substrate_atoms": 90, "positions_from_the_learned_potential_A": [[-2.08, 4.18, 7.59], [-4.18, 6.26, 8.87], [-4.17, 4.18, 10.33], [-2.08, 6.26, 10.33], [-2.09, 4.18, 11.79], [-4.17, 6.26, 13.0], [-2.09, 4.17, 15.26], [-4.17, 6.26, 16.45], [-4.17, 4.17, 17.91], [-2.09, 6.26, 17.91], [-2.09, 4.17, 19.36], [-4.17, 6.26, 20.55], [-2.09, 4.17, 22.81], [-4.19, 6.26, 23.91], [-4.17, 4.18, 25.44], [-2.09, 6.27, 25.44], [-2.08, 4.21, 26.84], [-4.17, 6.26, 28.18], [-2.08, 8.35, 7.59], [-4.18, 10.43, 8.87], [-4.17, 8.35, 10.33], [-2.08, 10.44, 10.33], [-2.09, 8.35, 11.79], [-4.17, 10.44, 13.0], [-2.09, 8.35, 15.26], [-4.17, 10.44, 16.45], [-4.17, 8.35, 17.91], [-2.09, 10.44, 17.91], [-2.09, 8.35, 19.36], [-4.17, 10.44, 20.55], [-2.09, 8.35, 22.81], [-4.19, 10.43, 23.92], [-4.18, 8.34, 25.45], [-2.08, 10.43, 25.45], [-2.12, 8.36, 26.84], [-4.19, 10.38, 28.2], [-6.26, 4.18, 7.59], [-0.0, 2.08, 8.87], [-8.35, 4.18, 10.33], [-6.26, 6.26, 10.33], [-6.26, 4.18, 11.79], [0.0, 2.09, 13.0], [-6.26, 4.17, 15.26], [0.0, 2.09, 16.45], [0.0, 0.0, 17.91], [-6.26, 6.26, 17.91], [-6.26, 4.17, 19.36], [0.0, 2.09, 20.55], [-6.26, 4.17, 22.81], [-0.01, 2.09, 23.92], [-4.17, 12.52, 25.44], [-6.25, 6.26, 25.44], [-6.23, 4.17, 26.84], [0.05, 2.06, 28.2], [-6.26, 8.35, 7.59], [-0.0, 6.26, 8.87], [0.0, 4.18, 10.33], [2.09, 6.26, 10.33], [2.09, 4.18, 11.79], [0.0, 6.26, 13.0], [2.09, 4.17, 15.26], [0.0, 6.26, 16.45], [0.0, 4.17, 17.91], [2.09, 6.26, 17.91], [2.09, 4.17, 19.36], [0.0, 6.26, 20.55], [2.09, 4.17, 22.81], [-0.02, 6.26, 23.91], [0.0, 4.18, 25.45], [2.08, 6.26, 25.43], [2.07, 4.15, 26.84], [-0.05, 6.29, 28.2], [2.09, 8.35, 7.59], [-0.0, 10.43, 8.87], [0.0, 8.35, 10.33], [-2.08, 2.09, 10.33], [2.09, 8.35, 11.79], [-4.17, 2.09, 13.0], [2.09, 8.35, 15.26], [-4.17, 2.09, 16.45], [0.0, 8.35, 17.91], [-2.09, 2.09, 17.91], [2.09, 8.35, 19.36], [-4.17, 2.09, 20.55], [2.09, 8.35, 22.81], [-0.01, 10.44, 23.92], [0.0, 8.36, 25.44], [-2.07, 2.09, 25.44], [2.08, 8.35, 26.75], [-4.15, 2.14, 28.2], [-5.21, 4.21, 48.41], [-7.3, 5.25, 48.37], [-7.3, 5.25, 46.0], [-5.21, 4.21, 45.98], [-5.21, 4.21, 43.57], [-7.3, 5.25, 43.57], [-7.3, 5.25, 41.14], [-5.21, 4.21, 41.14], [-5.21, 4.21, 38.71], [-7.3, 5.25, 38.71], [-7.3, 5.25, 36.27], [-5.21, 4.21, 36.27], [-5.22, 4.21, 33.83], [-7.3, 5.26, 33.89], [-7.31, 5.26, 31.42], [-5.23, 4.21, 31.5], [-3.13, 8.38, 48.41], [-5.21, 9.42, 48.37], [-5.21, 9.43, 46.0], [-3.13, 8.38, 45.98], [-3.13, 8.38, 43.57], [-5.21, 9.43, 43.57], [-5.21, 9.43, 41.14], [-3.13, 8.38, 41.14], [-3.13, 8.38, 38.71], [-5.21, 9.43, 38.71], [-5.21, 9.43, 36.27], [-3.13, 8.38, 36.27], [-3.12, 8.38, 33.83], [-5.21, 9.42, 33.89], [-5.2, 9.44, 31.42], [-3.11, 8.38, 31.5], [0.01, 9.42, 48.41], [-2.08, 10.47, 48.37], [-2.08, 10.47, 46.0], [0.0, 9.43, 45.98], [0.0, 9.43, 43.57], [-2.08, 10.47, 43.57], [-2.08, 10.47, 41.14], [0.0, 9.43, 41.14], [0.0, 9.43, 38.71], [-2.08, 10.47, 38.71], [-2.08, 10.47, 36.27], [0.0, 9.43, 36.27], [-0.0, 9.42, 33.85], [-2.08, 10.47, 33.89], [-2.08, 10.47, 31.41], [-0.0, 9.41, 31.56], [-1.04, 2.12, 48.41], [-3.13, 3.16, 48.37], [-3.12, 3.17, 46.0], [-1.04, 2.12, 45.98], [-1.04, 2.12, 43.57], [-3.13, 3.17, 43.57], [-3.13, 3.17, 41.14], [-1.04, 2.12, 41.14], [-1.04, 2.12, 38.71], [-3.13, 3.17, 38.71], [-3.13, 3.17, 36.27], [-1.04, 2.12, 36.27], [-1.04, 2.13, 33.85], [-3.13, 3.17, 33.89], [-3.14, 3.15, 31.42], [-1.06, 2.12, 31.55], [-2.08, 5.25, 48.41], [-4.17, 6.29, 48.37], [-4.17, 6.3, 46.0], [-2.08, 5.25, 45.98], [-2.08, 5.25, 43.57], [-4.17, 6.3, 43.57], [-4.17, 6.3, 41.14], [-2.08, 5.25, 41.14], [-2.08, 5.25, 38.71], [-4.17, 6.3, 38.71], [-4.17, 6.3, 36.27], [-2.08, 5.25, 36.27], [-2.09, 5.25, 33.83], [-4.17, 6.3, 33.88], [-4.17, 6.29, 31.38], [-2.08, 5.24, 31.5], [1.05, 6.29, 48.41], [-1.04, 7.34, 48.37], [-1.04, 7.34, 46.0], [1.05, 6.3, 45.98], [1.05, 6.3, 43.57], [-1.04, 7.34, 43.57], [-1.04, 7.34, 41.14], [1.05, 6.3, 41.14], [1.05, 6.3, 38.71], [-1.04, 7.34, 38.71], [-1.04, 7.34, 36.27], [1.05, 6.3, 36.27], [1.05, 6.29, 33.85], [-1.04, 7.33, 33.89], [-1.03, 7.32, 31.42], [1.07, 6.29, 31.55], [-4.17, 11.51, 48.41], [2.09, 8.38, 48.37], [2.09, 8.38, 46.0], [-4.17, 11.51, 45.98], [-4.17, 11.51, 43.57], [2.09, 8.38, 43.57], [2.09, 8.38, 41.14], [-4.17, 11.51, 41.14], [-4.17, 11.51, 38.71], [2.09, 8.38, 38.71], [2.09, 8.38, 36.27], [-4.17, 11.51, 36.27], [-4.16, 11.51, 33.85], [2.09, 8.38, 33.9], [2.09, 8.38, 31.51], [-4.17, 11.53, 31.55], [-6.26, 7.34, 48.41], [0.0, 4.21, 48.37], [0.01, 4.21, 46.0], [-6.26, 7.34, 45.98], [-6.26, 7.34, 43.57], [0.0, 4.21, 43.57], [0.0, 4.21, 41.14], [-6.26, 7.34, 41.14], [-6.26, 7.34, 38.71], [0.0, 4.21, 38.71], [0.0, 4.21, 36.27], [-6.26, 7.34, 36.27], [-6.25, 7.34, 33.83], [0.0, 4.21, 33.89], [0.0, 4.21, 31.41], [-6.26, 7.35, 31.5]], "relaxed_positions_A": [[-2.08, 4.18, 7.59], [-4.18, 6.26, 8.87], [-4.17, 4.18, 10.33], [-2.08, 6.26, 10.33], [-2.09, 4.18, 11.79], [-4.17, 6.26, 13.0], [-2.09, 4.17, 15.26], [-4.17, 6.26, 16.45], [-4.17, 4.17, 17.91], [-2.09, 6.26, 17.91], [-2.09, 4.17, 19.36], [-4.17, 6.26, 20.55], [-2.09, 4.17, 22.81], [-4.18, 6.26, 24.01], [-4.17, 4.19, 25.46], [-2.1, 6.27, 25.46], [-2.08, 4.19, 26.92], [-4.17, 6.26, 28.14], [-2.08, 8.35, 7.59], [-4.18, 10.43, 8.87], [-4.17, 8.35, 10.33], [-2.08, 10.44, 10.33], [-2.09, 8.35, 11.79], [-4.17, 10.44, 13.0], [-2.09, 8.35, 15.26], [-4.17, 10.44, 16.45], [-4.17, 8.35, 17.91], [-2.09, 10.44, 17.91], [-2.09, 8.35, 19.36], [-4.17, 10.44, 20.55], [-2.09, 8.35, 22.81], [-4.17, 10.43, 24.02], [-4.18, 8.34, 25.46], [-2.09, 10.44, 25.46], [-2.11, 8.35, 26.92], [-4.19, 10.4, 28.17], [-6.26, 4.18, 7.59], [-0.0, 2.08, 8.87], [-8.35, 4.18, 10.33], [-6.26, 6.26, 10.33], [-6.26, 4.18, 11.79], [0.0, 2.09, 13.0], [-6.26, 4.17, 15.26], [0.0, 2.09, 16.45], [0.0, 0.0, 17.91], [-6.26, 6.26, 17.91], [-6.26, 4.17, 19.36], [0.0, 2.09, 20.55], [-6.26, 4.17, 22.81], [0.0, 2.09, 24.02], [-4.18, 12.51, 25.46], [-6.25, 6.26, 25.46], [-6.24, 4.17, 26.92], [0.04, 2.07, 28.17], [-6.26, 8.35, 7.59], [-0.0, 6.26, 8.87], [0.0, 4.18, 10.33], [2.09, 6.26, 10.33], [2.09, 4.18, 11.79], [0.0, 6.26, 13.0], [2.09, 4.17, 15.26], [0.0, 6.26, 16.45], [0.0, 4.17, 17.91], [2.09, 6.26, 17.91], [2.09, 4.17, 19.36], [0.0, 6.26, 20.55], [2.09, 4.17, 22.81], [-0.0, 6.26, 24.02], [-0.0, 4.17, 25.46], [2.08, 6.27, 25.46], [2.08, 4.16, 26.92], [-0.04, 6.28, 28.17], [2.09, 8.35, 7.59], [-0.0, 10.43, 8.87], [0.0, 8.35, 10.33], [-2.08, 2.09, 10.33], [2.09, 8.35, 11.79], [-4.17, 2.09, 13.0], [2.09, 8.35, 15.26], [-4.17, 2.09, 16.45], [0.0, 8.35, 17.91], [-2.09, 2.09, 17.91], [2.09, 8.35, 19.36], [-4.17, 2.09, 20.55], [2.09, 8.35, 22.81], [-0.0, 10.44, 24.02], [0.01, 8.36, 25.46], [-2.08, 2.08, 25.46], [2.09, 8.35, 26.88], [-4.15, 2.13, 28.17], [-5.22, 4.21, 48.37], [-7.31, 5.25, 48.33], [-7.3, 5.25, 45.96], [-5.22, 4.21, 45.95], [-5.22, 4.21, 43.54], [-7.31, 5.25, 43.54], [-7.31, 5.25, 41.1], [-5.22, 4.21, 41.1], [-5.22, 4.21, 38.67], [-7.31, 5.25, 38.67], [-7.31, 5.25, 36.24], [-5.22, 4.21, 36.24], [-5.22, 4.21, 33.81], [-7.3, 5.26, 33.8], [-7.32, 5.26, 31.41], [-5.23, 4.21, 31.42], [-3.13, 8.38, 48.37], [-5.22, 9.43, 48.33], [-5.22, 9.43, 45.96], [-3.13, 8.38, 45.95], [-3.13, 8.38, 43.54], [-5.22, 9.43, 43.54], [-5.22, 9.43, 41.1], [-3.13, 8.38, 41.1], [-3.13, 8.38, 38.67], [-5.22, 9.43, 38.67], [-5.22, 9.43, 36.24], [-3.13, 8.38, 36.24], [-3.13, 8.38, 33.81], [-5.21, 9.42, 33.8], [-5.21, 9.44, 31.41], [-3.12, 8.38, 31.42], [0.0, 9.43, 48.37], [-2.09, 10.47, 48.33], [-2.08, 10.47, 45.96], [-0.0, 9.43, 45.95], [-0.0, 9.43, 43.54], [-2.09, 10.47, 43.54], [-2.09, 10.47, 41.1], [-0.0, 9.43, 41.1], [-0.0, 9.43, 38.67], [-2.09, 10.47, 38.67], [-2.09, 10.47, 36.24], [-0.0, 9.43, 36.24], [-0.01, 9.43, 33.83], [-2.09, 10.47, 33.8], [-2.09, 10.47, 31.41], [-0.0, 9.41, 31.48], [-1.04, 2.12, 48.37], [-3.13, 3.16, 48.33], [-3.13, 3.17, 45.96], [-1.04, 2.12, 45.95], [-1.04, 2.12, 43.54], [-3.13, 3.17, 43.54], [-3.13, 3.17, 41.1], [-1.04, 2.12, 41.1], [-1.04, 2.12, 38.67], [-3.13, 3.17, 38.67], [-3.13, 3.17, 36.24], [-1.04, 2.12, 36.24], [-1.05, 2.13, 33.83], [-3.14, 3.17, 33.81], [-3.14, 3.15, 31.41], [-1.06, 2.13, 31.47], [-2.09, 5.25, 48.37], [-4.17, 6.3, 48.33], [-4.17, 6.3, 45.96], [-2.09, 5.25, 45.95], [-2.09, 5.25, 43.54], [-4.18, 6.3, 43.54], [-4.18, 6.3, 41.1], [-2.09, 5.25, 41.1], [-2.09, 5.25, 38.67], [-4.18, 6.3, 38.67], [-4.18, 6.3, 36.24], [-2.09, 5.25, 36.24], [-2.09, 5.25, 33.81], [-4.18, 6.3, 33.79], [-4.17, 6.3, 31.38], [-2.09, 5.24, 31.42], [1.04, 6.3, 48.37], [-1.04, 7.34, 48.33], [-1.04, 7.34, 45.96], [1.04, 6.3, 45.95], [1.04, 6.3, 43.54], [-1.04, 7.34, 43.54], [-1.04, 7.34, 41.1], [1.04, 6.3, 41.1], [1.04, 6.3, 38.67], [-1.04, 7.34, 38.67], [-1.04, 7.34, 36.24], [1.04, 6.3, 36.24], [1.04, 6.29, 33.83], [-1.05, 7.33, 33.81], [-1.03, 7.33, 31.41], [1.06, 6.29, 31.47], [-4.17, 11.51, 48.37], [2.09, 8.38, 48.33], [2.09, 8.39, 45.96], [-4.18, 11.52, 45.95], [-4.18, 11.52, 43.54], [2.09, 8.38, 43.54], [2.09, 8.38, 41.1], [-4.18, 11.52, 41.1], [-4.18, 11.52, 38.67], [2.09, 8.38, 38.67], [2.09, 8.38, 36.24], [-4.18, 11.52, 36.24], [-4.17, 11.52, 33.83], [2.09, 8.38, 33.82], [2.09, 8.38, 31.47], [-4.17, 11.53, 31.47], [-6.26, 7.34, 48.37], [-0.0, 4.21, 48.33], [0.0, 4.21, 45.96], [-6.26, 7.34, 45.95], [-6.26, 7.34, 43.54], [-0.0, 4.21, 43.54], [-0.0, 4.21, 41.1], [-6.26, 7.34, 41.1], [-6.26, 7.34, 38.67], [-0.0, 4.21, 38.67], [-0.0, 4.21, 36.24], [-6.26, 7.34, 36.24], [-6.26, 7.34, 33.81], [-0.0, 4.21, 33.8], [-0.0, 4.21, 31.41], [-6.26, 7.36, 31.41]], "largest_force_eV_per_A": 0.051}, "notes_on_the_results": {"warnings": ["In the slab of CaO, the elements' potentials have shifted from the bulk's by amounts that differ by 0.26 eV, and their mean places its edges.", "The comparison with measurements had no search of the whole zone, and took every spin–orbit shift from r²SCAN, so it doesn't test how the edges of PbBrF are found here."]}, "run_times": ["structure search with the learned potential PET-MAD and D3 (218 atoms): 623 s on 16 vCPUs (AMD EPYC).", "r²SCAN+rVV10 potentials and edges of a bulk crystal in our DFT code, 2 runs (2 to 6 atoms): 4 to 6 s each on 16 vCPUs (AMD EPYC).", "HSE06 band edges of a bulk crystal in our DFT code, 2 runs (2 to 6 atoms): 7 to 9 s each on 16 vCPUs (AMD EPYC).", "r²SCAN+rVV10 relaxation of a slab in our DFT code, 3 runs (90 to 218 atoms): 56 to 1,321 s each on 16 vCPUs (AMD EPYC, Intel Xeon).", "r²SCAN+rVV10 single point of a slab in our DFT code, 3 runs (90 to 218 atoms): 44 to 738 s each on 16 vCPUs (Intel Xeon).", "HSE06 band edges of PbBrF, at listed points and over the zone, in our DFT code (6 atoms): 11 s on 16 vCPUs (AMD EPYC).", "HSE06 band edges of PbBrF over the zone, without and with spin–orbit coupling, each started from r²SCAN, in our DFT code (6 atoms): 114 s on 16 vCPUs (Intel Xeon).", "HSE06 band edges of CaO, at listed points and over the zone, in our DFT code (2 atoms): 11 s on 16 vCPUs (AMD EPYC)."]}